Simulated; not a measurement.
{"formula": "Rb2Cu2CrS4", "space_group": "P4_2/mcm", "property": "orbital make-up of the electronic states", "method": {"name": "r²SCAN, with Löwdin's projections of the states", "program": "our DFT code", "known_error": "In our tests on 61 crystals, our DFT code and VASP agreed within 0.05 eV on a centre and 1 point on a share nine times in ten, but another choice of orbitals often changes a share by 10 to 60% of itself, and typically moves a centre by 0.1 eV, or by 0.3 for an early metal's d and 0.7 for a metal's p."}, "notes": ["Our DFT code projects the states on free atoms' orbitals, made orthogonal by Löwdin's method, and our own script averages over energy, so counts and shares are approximate.", "A shell's centre is the mean energy of the middle 80% of its filled states, over all its element's atoms, and its marks are the means around their 10% and 90% points. Its count includes its share of the bonds, so a formally empty shell has one too.", "Energies are from the valence-band top, and states are counted down to −12 eV, or −17 for Rb 4p, Cr 3d and S 3p. A shell may have gaps between its marks, so its centre is a mean and needn't be a level. Weight in a distant band can pull a mark far out, and the centre too.", "The shares of the highest filled and the lowest empty state are means over any states that are degenerate with them. Those within 0.3 eV can differ, since a flatter band nearby can outweigh that state.", "The rest of the states lies in shells that aren't named, such as most elements' outer s, or in no orbital, as between the atoms. Most metals' empty p shells aren't projected on, so their neighbours' counts and shares take in part of that weight.", "These states are calculated without spin–orbit coupling, which would split Rb 4p.", "The remaining notes are on the crystal's structure and ground state.", "r²SCAN can choose the wrong magnetic order, or give one to a crystal that really has none."], "caution": "The crystal's structure or ground state is in some doubt; see the notes after the results.", "values": {"filled_shells": {"Rb 4p": {"electrons_per_atom": 6.0, "centre_eV": -11.83, "lower_mark_eV": -12.1, "upper_mark_eV": -11.7}, "Cu 3d": {"electrons_per_atom": 9.7, "centre_eV": -2.46, "lower_mark_eV": -4.3, "upper_mark_eV": -1.1}, "Cr 3d": {"electrons_per_atom": 4.9, "centre_eV": -3.03, "lower_mark_eV": -6.4, "upper_mark_eV": -0.7}, "S 3p": {"electrons_per_atom": 4.9, "centre_eV": -3.71, "lower_mark_eV": -5.3, "upper_mark_eV": -1.0}}, "shares_within_0.3_eV_of_the_valence_band_top_percent": {"S 3p": 45, "Cr 3d": 29, "Cu 3d": 22, "the rest": 4}, "shares_within_0.3_eV_of_the_conduction_band_bottom_percent": {"Cr 3d": 47, "S 3p": 31, "Cu 3d": 5, "the rest": 17}, "shares_of_the_highest_filled_state_percent": {"S 3p": 49, "Cr 3d": 28, "Cu 3d": 21, "the rest": 2}, "shares_of_the_lowest_empty_state_percent": {"Cr 3d": 48, "S 3p": 27, "Cu 3d": 3, "the rest": 22}, "other_spins_edge_below_the_valence_band_top_eV": 0.54, "other_spins_edge_above_the_conduction_band_bottom_eV": 0.81, "top_and_bottom_have_opposite_spins": false}, "structure": {"cell": {"a": 5.615, "c": 13.009}, "sites": [["Rb", "4i", 0.2619, 0.2619, 0], ["Cu", "4e", 0, 0.5, 0.25], ["Cr", "2b", 0, 0, 0.25], ["S", "8o", 0.232, 0.232, 0.3435]], "relaxed_in": "r²SCAN", "starting_structure": "a guess, made by putting other elements into another crystal's structure, and relaxing or resizing it with learned potentials"}, "ground_state": {"method": "r²SCAN", "program": "our DFT code", "energy_above_hull_meV_per_atom": 0, "magnetic_order": "ferromagnetic", "kind_of_order_is_decided_in_this_method": false}, "notes_on_the_results": {"notes": ["The highest energy at which Rb 4p holds most of the states is −11.59 eV, and the next band begins 5.20 eV above that.", "The remaining notes are on the crystal's structure and ground state.", "The magnetic order is undecided, since the lowest states are too close to rank with confidence.", "The gap depends on the order: in r²SCAN and on the same k-points, another state, with opposed spins and no net moment, has a gap that is 0.18 eV wider.", "Calculated moments can open a gap as narrow as this crystal's in one that is really a metal, as r²SCAN's do in TaSe₂, though a real gap may also be wider."]}, "run_times": {"this_property": ["Our DFT code, r²SCAN single point with density of states (18 atoms, 75 k-points, 500-point k-mesh for the density of states, spin-polarised): 43 s on 16 vCPUs (AMD EPYC)."]}}